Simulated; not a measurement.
{"series": "Paramagnetic pairs with O on a site of C in 4H-SiC, at the charge 0", "what_changes": "its partner (a small v is a vacancy)", "about": "These values are gathered from the members' own records, and the series may have further members that aren't given here. A pair of members is compared in the methods that have both. The methods disagree on it if two put it in opposite orders, each by more than any stated margin, and it's otherwise too close to tell if one is within that margin. Signs are counted likewise. A percentage is null where the mean size is within the margin. Agreement between methods doesn't show that they're right.", "quantities": [{"quantity": "the principal hyperfine coupling of ¹³C, for the shell and along the axis where it's largest in HSE06, in MHz", "methods_and_checks": ["These are calculated by DFT in VASP, in HSE06, a dielectric-dependent PBE0, r²SCAN and PBEsol, all at HSE06's static structure, with no spin–orbit coupling. Even in the hybrids, a small isotropic part can be off by tens of per cent or more for that reason, as each record's tests on radicals show. Each cell has one k-point. For the same spin density a coupling goes as 1/S. Against measured couplings, HSE06's median error in size was 7% for nuclei other than transition-metal guests' own, which passed our check, and 39% for those, which missed it: d³ and d⁵ ions were too small, and the d⁷ and d⁸ ions of Co, Ni and Cu too large."], "members": [{"member": "Al_Si, S = 1/2", "note": "on the hexagonal site of C and the quasi-cubic site of Si", "HSE06": 22.8, "DD-PBE0": 22.9, "r²SCAN": 24.2, "PBEsol": 23.0}, {"member": "B_C, S = 1/2", "note": "on the hexagonal site of C and the quasi-cubic site of C. In PBEsol this coupling differs between the one k-point and a mesh by 16% of the larger.", "HSE06": 20.1, "DD-PBE0": 19.9, "r²SCAN": 21.4, "PBEsol": 18.8}, {"member": "B_Si, S = 1/2", "note": "on the hexagonal site of C and the quasi-cubic site of Si", "HSE06": 31.4, "DD-PBE0": 29.9, "r²SCAN": 31.6, "PBEsol": 26.4}, {"member": "F_i, S = 1/2", "note": "on the quasi-cubic site of C", "HSE06": 35.7, "DD-PBE0": 35.7, "r²SCAN": 35.7}, {"member": "Ga_Si, S = 1/2", "note": "on the hexagonal site of Si and the quasi-cubic site of C", "HSE06": 32.4, "DD-PBE0": 32.6, "r²SCAN": 33.9, "PBEsol": 32.7}, {"member": "H_i, S = 1/2", "note": "on the quasi-cubic site of C; never the lowest charge. In PBEsol this coupling differs between the one k-point and a mesh by 49% of the larger.", "HSE06": 18.8, "DD-PBE0": 19.0, "r²SCAN": 19.6, "PBEsol": 20.0}, {"member": "N_C, S = 1/2", "note": "on the hexagonal site of C and the quasi-cubic site of C; never the lowest charge", "HSE06": 20.6, "DD-PBE0": 19.3, "r²SCAN": 24.0, "PBEsol": 15.6}, {"member": "Sc_Si, S = 1/2", "note": "on the hexagonal site of C and the quasi-cubic site of Si", "HSE06": 34.2, "DD-PBE0": 32.0, "r²SCAN": 39.3, "PBEsol": 26.4}, {"member": "v_Si, S = 1", "note": "on the hexagonal site of C and the quasi-cubic site of Si; another state is close", "HSE06": 112.0, "DD-PBE0": 105.0, "r²SCAN": 131.0, "PBEsol": 91.6}]}, {"quantity": "the principal hyperfine coupling of ²⁹Si, for the shell and along the axis where it's largest in HSE06, in MHz", "methods_and_checks": ["These are calculated by DFT in VASP, in HSE06, a dielectric-dependent PBE0, r²SCAN and PBEsol, all at HSE06's static structure, with no spin–orbit coupling. Even in the hybrids, a small isotropic part can be off by tens of per cent or more for that reason, as each record's tests on radicals show. Each cell has one k-point. For the same spin density a coupling goes as 1/S. Against measured couplings, HSE06's median error in size was 7% for nuclei other than transition-metal guests' own, which passed our check, and 39% for those, which missed it: d³ and d⁵ ions were too small, and the d⁷ and d⁸ ions of Co, Ni and Cu too large."], "members": [{"member": "Al_Si, S = 1/2", "note": "on the hexagonal site of C and the quasi-cubic site of Si", "HSE06": -485.0, "DD-PBE0": -453.0, "r²SCAN": -539.0, "PBEsol": -381.0}, {"member": "B_C, S = 1/2", "note": "on the hexagonal site of C and the quasi-cubic site of C", "HSE06": -476.0, "DD-PBE0": -441.0, "r²SCAN": -532.0, "PBEsol": -360.0}, {"member": "B_Si, S = 1/2", "note": "on the hexagonal site of C and the quasi-cubic site of Si. In PBEsol this coupling differs between the one k-point and a mesh by 25% of the larger.", "HSE06": -44.7, "DD-PBE0": -43.4, "r²SCAN": -46.8, "PBEsol": -40.8}, {"member": "F_i, S = 1/2", "note": "on the quasi-cubic site of C", "HSE06": -168.0, "DD-PBE0": -156.0, "r²SCAN": -195.0, "PBEsol": -132.0}, {"member": "Ga_Si, S = 1/2", "note": "on the hexagonal site of Si and the quasi-cubic site of C", "HSE06": -343.0, "DD-PBE0": -311.0, "r²SCAN": -397.0, "PBEsol": -239.0}, {"member": "H_i, S = 1/2", "note": "on the quasi-cubic site of C; never the lowest charge", "HSE06": -535.0, "DD-PBE0": -494.0, "r²SCAN": -556.0, "PBEsol": -392.0}, {"member": "N_C, S = 1/2", "note": "on the hexagonal site of C and the quasi-cubic site of C; never the lowest charge", "HSE06": -798.0, "DD-PBE0": -756.0, "r²SCAN": -837.0, "PBEsol": -651.0}, {"member": "Sc_Si, S = 1/2", "note": "on the hexagonal site of C and the quasi-cubic site of Si", "HSE06": -456.0, "DD-PBE0": -435.0, "r²SCAN": -508.0, "PBEsol": -392.0}, {"member": "v_Si, S = 1", "note": "on the hexagonal site of C and the quasi-cubic site of Si; another state is close", "HSE06": 14.7, "DD-PBE0": 13.2, "r²SCAN": 14.3, "PBEsol": 10.8}], "agreement": {"margin": 1.0, "all methods": {"on_each_member's_sign": {"agree": 9, "disagree": 0}, "on_each_pair's_order": {"agree": 33, "disagree": 2, "too_close_to_tell": 1}}, "DD-PBE0 against HSE06": {"on_each_member's_sign": {"agree": 9, "disagree": 0}, "on_each_pair's_order": {"agree": 36, "disagree": 0}, "mean_difference": 23.9, "mean_absolute_difference_as_percent_of_the_mean_size": 6.6, "mean_absolute_difference_in_changes_between_members_as_percent_of_their_mean_size": 6.4}, "r²SCAN against HSE06": {"on_each_member's_sign": {"agree": 9, "disagree": 0}, "on_each_pair's_order": {"agree": 36, "disagree": 0}, "mean_difference": -33.9, "mean_absolute_difference_as_percent_of_the_mean_size": 9.2, "mean_absolute_difference_in_changes_between_members_as_percent_of_their_mean_size": 8.5}, "PBEsol against HSE06": {"on_each_member's_sign": {"agree": 9, "disagree": 0}, "on_each_pair's_order": {"agree": 33, "disagree": 2, "too_close_to_tell": 1}, "mean_difference": 79.3, "mean_absolute_difference_as_percent_of_the_mean_size": 21.7, "mean_absolute_difference_in_changes_between_members_as_percent_of_their_mean_size": 22.2}}}]}